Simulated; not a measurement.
{"formula": "Ti4TaC5", "space_group": "I4/m", "property": "orbital make-up of the electronic states", "method": {"name": "r²SCAN, with Löwdin's projections of the states", "program": "our DFT code", "known_error": "In our tests on 61 crystals, our DFT code and VASP agreed within 0.05 eV on a centre and 1 point on a share nine times in ten, but another choice of orbitals often changes a share by 10 to 60% of itself, and typically moves a centre by 0.1 eV, or by 0.3 for an early metal's d and 0.7 for a metal's p."}, "notes": ["Our DFT code projects the states on free atoms' orbitals, made orthogonal by Löwdin's method, and our own script averages over energy, so counts and shares are approximate.", "A shell's centre is the mean energy of the middle 80% of its filled states, over all its element's atoms, and its marks are the means around their 10% and 90% points. Its count includes its share of the bonds, so a formally empty shell has one too.", "Energies are from the Fermi level, and states are counted down to −17 eV. A shell may have gaps between its marks, so its centre is a mean and needn't be a level. Weight in a distant band can pull a mark far out, and the centre too.", "Densities of states are of both spins, and are converged to about 5%, except beside narrow peaks and in dips. Those at the Fermi level are averaged over about 0.1 eV, so beside a steep edge they take in its tail.", "The rest of the states lies in shells that aren't named, such as most elements' outer s, or in no orbital, as between the atoms. Most metals' empty p shells aren't projected on, so their neighbours' counts and shares take in part of that weight.", "These states are calculated without spin–orbit coupling, which would split Ta 5d."], "values": {"filled_shells": {"Ti 3d": {"electrons_per_atom": 2.7, "centre_eV": null, "lower_mark_eV": null, "upper_mark_eV": -1.5}, "Ta 5d": {"electrons_per_atom": 3.6, "centre_eV": null, "lower_mark_eV": null, "upper_mark_eV": -2.2}, "C 2p": {"electrons_per_atom": 3.4, "centre_eV": -3.65, "lower_mark_eV": -5.5, "upper_mark_eV": -1.7}}, "states_at_the_fermi_level_per_eV_per_atom": 0.2, "mean_states_per_eV_per_atom_in_ranges_from_the_fermi_level": {"−1.5 to 0 eV": 0.16, "−0.3 to 0 eV": 0.17, "0 to 0.3 eV": 0.23, "0 to 1.5 eV": 0.35}, "shares_at_the_fermi_level_percent": {"Ti 3d": 52, "C 2p": 34, "Ta 5d": 11, "the rest": 3}, "states_at_the_fermi_level_per_eV_per_atom_of_its_element": {"Ti 3d": 0.26, "Ta 5d": 0.22, "C 2p": 0.13}}, "structure": {"cell": {"a": 6.889, "c": 4.36}, "sites": [["Ti", "8h", 0.1986, 0.4009, 0], ["Ta", "2a", 0, 0, 0], ["C", "2b", 0, 0, 0.5], ["C", "8h", 0.1, 0.6985, 0]], "relaxed_in": "r²SCAN", "starting_structure": "a guess, made by putting other elements into another crystal's structure, and relaxing or resizing it with learned potentials"}, "ground_state": {"method": "r²SCAN", "program": "our DFT code", "energy_above_hull_meV_per_atom": 0, "magnetic_order": "none"}, "notes_on_the_results": {"notes": ["Part of Ti 3d lies far down, among the s bands, which pull its lower mark down to −8.7 eV, and can pull its centre too, which comes out at −3.57 eV, so neither is given as a value.", "Part of Ta 5d lies far down, among the s bands, which pull its lower mark down to −11.2 eV, and can pull its centre too, which comes out at −4.84 eV, so neither is given as a value.", "Within 1.5 eV of the Fermi level the density of states, per eV and atom and averaged over about 0.1 eV, is highest (0.52) at the upper end of that range. Within 1.5 eV of the Fermi level it is lowest (0.12) at −0.80 eV."]}, "run_times": {"this_property": ["Our DFT code, r²SCAN single point with density of states (10 atoms, 10×10×10 k-mesh, 18×18×18 k-mesh for the density of states): 23 s on 16 vCPUs (AMD EPYC)."]}}